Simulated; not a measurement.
{"series": "Wet etching of Si(NH₂)₂(OH)–NHSiH₃ by HF", "what_changes": "the number of explicit waters", "about": "These values are gathered from the members' own records, and the series may have further members that aren't given here. A pair of members is compared in the methods that have both. The methods disagree on it if two put it in opposite orders, each by more than any stated margin, and it's otherwise too close to tell if one is within that margin. Signs are counted likewise. A percentage is null where the mean size is within the margin. Agreement between methods doesn't show that they're right.", "quantities": [{"quantity": "the free-energy barrier at 25 °C, in kJ/mol, as the largest rise from the separate reactants, their complex or an intermediate", "methods_and_checks": ["Each cluster is a free molecule, whose name gives the bond that breaks after a dash, or as atoms 1 and 2 of its SMILES, and one step's rate isn't a film's etch rate. The functionals' values are def2-TZVPD single points by PySCF 2.15.1, in SMD water unless another continuum is named, on B3LYP-D4's structures, which a learned potential proposed, and with B3LYP-D4's vibrations. Any CCSD(T) is Psi4 1.11's DLPNO, with MP2's correction to the basis limit and ωB97M-V's solvation. The separate reactants are the cluster alone, and the etchant with its waters, each at 1 mol/L but for water, which is pure. Every method's barrier is along the path whose top is the lowest found by ωB97M-V, though it may start from a minimum beside that path, and every method's highest free energy is on that same path, which needn't be the lowest by the other methods. These calculations missed their check against measurements. ωB97M-V's barriers are 13 kJ/mol (17%) off on average for molecules in water, and order 49 of 53 clearly different pairs rightly, but its differences are about as far off as the measured ones are large. Against films' etch rates it's 27 kJ/mol (30%) off for Si, Ge and their compounds, and 44 (54%) too low for metals' oxides. It orders only 24 of 35 clear pairs of films rightly, and wrongly makes nitride faster than silica in dilute HF, and Ge slower than Si in H₂O₂."]}, {"quantity": "the path's highest free energy above the separate reactants at 25 °C, in kJ/mol", "methods_and_checks": ["Each cluster is a free molecule, whose name gives the bond that breaks after a dash, or as atoms 1 and 2 of its SMILES, and one step's rate isn't a film's etch rate. The functionals' values are def2-TZVPD single points by PySCF 2.15.1, in SMD water unless another continuum is named, on B3LYP-D4's structures, which a learned potential proposed, and with B3LYP-D4's vibrations. Any CCSD(T) is Psi4 1.11's DLPNO, with MP2's correction to the basis limit and ωB97M-V's solvation. The separate reactants are the cluster alone, and the etchant with its waters, each at 1 mol/L but for water, which is pure. Every method's barrier is along the path whose top is the lowest found by ωB97M-V, though it may start from a minimum beside that path, and every method's highest free energy is on that same path, which needn't be the lowest by the other methods. These calculations missed their check against measurements. ωB97M-V's barriers are 13 kJ/mol (17%) off on average for molecules in water, and order 49 of 53 clearly different pairs rightly, but its differences are about as far off as the measured ones are large. Against films' etch rates it's 27 kJ/mol (30%) off for Si, Ge and their compounds, and 44 (54%) too low for metals' oxides. It orders only 24 of 35 clear pairs of films rightly, and wrongly makes nitride faster than silica in dilute HF, and Ge slower than Si in H₂O₂."], "members": [{"member": "no further water molecules", "ωB97M-V": 42.8, "PBE0-D3(BJ)": 35.2, "r²SCAN-D4": 22.6, "LC-ωPBE-D3(BJ)": 40.4, "CCSD(T)": 47.3, "ωB97M-V in C-PCM": 54.1}, {"member": "1 further water molecule", "ωB97M-V": 21.4, "PBE0-D3(BJ)": 17.9, "r²SCAN-D4": 9.3, "LC-ωPBE-D3(BJ)": 18.3, "CCSD(T)": 24.4, "ωB97M-V in C-PCM": 30.6}, {"member": "2 further water molecules", "ωB97M-V": 15.7, "PBE0-D3(BJ)": 15.8, "r²SCAN-D4": 9.2, "LC-ωPBE-D3(BJ)": 13.8, "CCSD(T)": 24.2, "ωB97M-V in C-PCM": 22.8}, {"member": "3 further water molecules", "ωB97M-V": 17.2, "PBE0-D3(BJ)": 22.1, "r²SCAN-D4": 14.7, "LC-ωPBE-D3(BJ)": 17.2, "CCSD(T)": 26.9, "ωB97M-V in C-PCM": 22.6}, {"member": "4 further water molecules", "ωB97M-V": 13.0, "PBE0-D3(BJ)": 12.3, "r²SCAN-D4": 4.7, "LC-ωPBE-D3(BJ)": 10.6, "ωB97M-V in C-PCM": 20.9}, {"member": "6 further water molecules", "ωB97M-V": 10.7, "PBE0-D3(BJ)": 20.7, "r²SCAN-D4": 9.9, "LC-ωPBE-D3(BJ)": 15.8, "ωB97M-V in C-PCM": 21.4}], "agreement": {"margin": 4.0, "all methods": {"on_each_member's_sign": {"agree": 6, "disagree": 0}, "on_each_pair's_order": {"agree": 6, "disagree": 2, "too_close_to_tell": 7}}, "PBE0-D3(BJ) against ωB97M-V": {"on_each_member's_sign": {"agree": 6, "disagree": 0}, "on_each_pair's_order": {"agree": 7, "disagree": 2, "too_close_to_tell": 6}, "mean_difference": 0.533, "mean_absolute_difference_as_percent_of_the_mean_size": 22.2, "mean_absolute_difference_in_changes_between_members_as_percent_of_their_mean_size": 60.9}, "r²SCAN-D4 against ωB97M-V": {"on_each_member's_sign": {"agree": 6, "disagree": 0}, "on_each_pair's_order": {"agree": 8, "disagree": 1, "too_close_to_tell": 6}, "mean_difference": -8.4, "mean_absolute_difference_as_percent_of_the_mean_size": 41.7, "mean_absolute_difference_in_changes_between_members_as_percent_of_their_mean_size": 68.2}, "LC-ωPBE-D3(BJ) against ωB97M-V": {"on_each_member's_sign": {"agree": 6, "disagree": 0}, "on_each_pair's_order": {"agree": 8, "disagree": 0, "too_close_to_tell": 7}, "mean_difference": -0.783, "mean_absolute_difference_as_percent_of_the_mean_size": 12.3, "mean_absolute_difference_in_changes_between_members_as_percent_of_their_mean_size": 26.0}, "ωB97M-V in C-PCM against ωB97M-V": {"on_each_member's_sign": {"agree": 6, "disagree": 0}, "on_each_pair's_order": {"agree": 9, "disagree": 0, "too_close_to_tell": 6}, "mean_difference": 8.6, "mean_absolute_difference_as_percent_of_the_mean_size": 42.7, "mean_absolute_difference_in_changes_between_members_as_percent_of_their_mean_size": 22.2}, "CCSD(T) against ωB97M-V": {"on_each_member's_sign": {"agree": 4, "disagree": 0}, "on_each_pair's_order": {"agree": 3, "disagree": 0, "too_close_to_tell": 3}, "mean_difference": 6.42, "mean_absolute_difference_as_percent_of_the_mean_size": 26.5, "mean_absolute_difference_in_changes_between_members_as_percent_of_their_mean_size": 28.2}}}]}